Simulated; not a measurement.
{"material": "Pm-3m FeNi₃(111) on Pbcn AlTaO₄(010)", "family": "metals on semiconductors and insulators", "design": {"substrate": "AlTaO4", "film": "FeNi3", "fit": 1}, "method": "One abrupt interface between two stoichiometric slabs in vacuum, at 0 K, with the film strained to the substrate. Each crystal was relaxed beforehand in r²SCAN+rVV10 in VASP. The learned potential PET-MAD ranked its faces and endings, and with D3 chose the arrangement, and but for a ferromagnet set the film's thinning and inner displacements and each slab's far face, which DFT holds as they are. r²SCAN+rVV10 in our DFT code (PAW, 480 eV, dipole correction) relaxed up to 6 Å on each side of the interface, and the same atoms of each slab alone, for up to three pairs of endings. The values are those of the pair with the highest work of separation less what its two cuts cost in the potential. Band edges are those of the unstrained bulk crystals in HSE06, plus any spin–orbit shift from r²SCAN in VASP, lined up by the atoms' potentials in each slab's middle, and followed to the interface along any field there.", "check_against_measurements": {"summary": "The barriers were compared with published measurements on 249 pairs, whatever face was measured and with a pair's two barriers related by its measured gap, and were 0.45 eV off for electrons and 0.53 for holes (root mean square), with the largest misses on wide gaps. Their differences between two substrates under one metal beat predicting none, though for electrons only narrowly without the gaps of over 5 eV, but those between two metals on one substrate didn't: they were 0.44 eV off against 0.38, though 70% of those measured at 0.2 eV or more had the right sign. The works were compared with those of 62 pairs, mostly from liquid drops on ceramics or glass and then raised by 28% (the median by which the solid metals' calculated surface energies exceed their liquids' measured surface tensions), and were 0.76 J/m² too high on average, most of all on nitrides, SiC and diamond, and their differences were worse than predicting none (1.04 against 0.54 J/m²). The dipole is unchecked. Where two metals' barriers were calculated to differ by 0.65 eV or more, the measured difference was typically a third of that, so a ranking of metals is the calculation's, and may not hold in real contacts. The 25 electron barriers that were calculated at 0.6 eV or less, with 1.5 eV or more for holes, were 0.5 eV too low on average. About a fifth of the library was added after this comparison: most of its magnets, ordered alloys and semimetals, every crystal of over 24 atoms, and those with Pr, Nd or a noble gas. Eleven electron barriers with those metals, seven of them Cr's, were then 0.77 eV off, or 0.43 without Cr on BN, which was 2.2 eV too low. Three more were stopped unfinished.", "properties": {"electron barrier": {"bar": "missed, with an error in a change of substrate of 0.63 eV, against a bar of 0.40 and 1.31 for predicting no change", "least_change_taken_as_resolved": "0.65 eV"}, "hole barrier": {"bar": "missed, with an error in a change of substrate of 0.80 eV, against a bar of 0.40 and 1.71 for predicting no change", "least_change_taken_as_resolved": "0.8 eV"}}, "failed": {"a barrier's change between two metals on one substrate": "an error of 0.44 eV, against a bar of 0.40 and 0.38 for predicting no change", "work of separation": "an error in a change of 1.04 J/m², against a bar of 0.45 and 0.54 for predicting no change"}}, "known_limit": "Against measurements of liquid metals on crystals with a gap, this method's works of separation did worse than predicting no change. They are those of ideal, clean faces, and can be many times the measured ones, above all on diamond, SiC and nitrides.", "warnings": ["Nothing tests whether the two crystals would react, or whether this interface could be grown. Other faces, endings or oxygen contents can give very different values."], "substrate": {"formula": "AlTaO4", "space_group": "Pbcn", "lattice_lengths_A": [4.462, 11.259, 4.749], "face": "(010)", "cells_in_the_ending": 1, "outer_planes_before_relaxing": "AlO₂, TaO₂ at 1.4 Å, TaO₂ at 2.9 Å", "hse06_gap_eV": 4.98, "spin_orbit_coupling_included": true, "bare_ionisation_energy_eV": 7.74, "bare_electron_affinity_eV": 2.75}, "film": {"formula": "FeNi3", "space_group": "Pm-3m", "lattice_lengths_A": [3.505, 3.505, 3.505], "face": "(111)", "cells_in_the_ending": 1, "outer_planes_before_relaxing": "FeNi₃, FeNi₃ at 2.0 Å", "bare_work_function_eV": 5.14}, "fit": "2 cells of FeNi₃(111) on 2 of AlTaO₄(010), with [10-1] along [001], in 42.4 Å² and 144 atoms; the film is strained by +4.0% and −4.2% in the plane and +0.1% along its normal", "values": {"electron_barrier_eV": 1.32, "hole_barrier_eV": 3.66, "work_of_separation_J_per_m2": 1.52, "shortest_distance_across_A": 1.99, "interface_dipole_eV": 1.07}, "standard_errors": {}, "definitions": {"electron_barrier_eV": "The substrate's conduction edge less the Fermi level.", "hole_barrier_eV": "The Fermi level less the substrate's valence edge.", "work_of_separation_J_per_m2": "The energy to part the interface into two relaxed slabs, with the film still strained.", "shortest_distance_across_A": "The shortest distance between an atom of the substrate and one of the film.", "interface_dipole_eV": "How far joining raises the film's levels against the substrate's, from where a common vacuum level puts them."}, "search": ["the learned potential PET-MAD, with D3's dispersion, relaxed 32 placings, and has a work of separation of 1.70 J/m² for this one", "AlTaO₄ ends, before relaxing and in one cell of its face, in AlO₂, TaO₂ at 1.4 Å, TaO₂ at 2.9 Å", "FeNi₃ ends, before relaxing and in one cell of its face, in FeNi₃, FeNi₃ at 2.0 Å", "the potential has no spin, and was given Cr in place of Fe", "in the search, ferromagnetic FeNi₃ kept its bulk's structure throughout"], "other_endings": [], "bonding": "shortest distance across 1.99 Å (Fe–O, the film's atom first); contacts within 1.17 times their covalent radii and 0.7 Å of both atoms' shortest: Fe–O 2.4 per nm² at 1.99 Å, Ni–O 7.1 per nm² at 2.03–2.04 Å, Ni–Al 7.1 per nm² at 2.57–2.69 Å, Fe–Al 2.4 per nm² at 2.81 Å", "structure": {"cell_A": [[0.0, 4.749, 0.0], [-8.925, 0.0, 0.0], [0.0, 0.0, 48.0]], "symbols": "O O Al Ta O O O O Ta Al O O O O Al Ta O O O O Ta Al O O O O Al Ta O O O O Ta Al O O O O Al Ta O O O O Ta Al O O O O Al Ta O O O O Ta Al O O O O Al Ta O O O O Ta Al O O O O Al Ta O O O O Ta Al O O O O Al Ta O O O O Ta Al O O Fe Ni Ni Ni Fe Ni Ni Ni Fe Ni Ni Ni Fe Ni Ni Ni Fe Ni Ni Ni Fe Ni Ni Ni Fe Ni Ni Ni Fe Ni Ni Ni Fe Ni Ni Ni Fe Ni Ni Ni Fe Ni Ni Ni Fe Ni Ni Ni", "substrate_atoms": 96, "positions_from_the_learned_potential_A": [[-3.28, 4.62, 7.26], [-1.18, 2.5, 7.26], [-4.46, 1.19, 7.62], [-2.23, 3.56, 8.44], [-3.5, 2.09, 8.8], [-0.96, 0.29, 8.8], [-3.22, 4.4, 10.18], [-1.24, 2.72, 10.18], [-4.46, 1.19, 10.48], [-2.23, 3.56, 11.55], [-3.27, 2.02, 11.68], [-1.19, 0.36, 11.69], [-1.19, 2.74, 12.96], [-3.27, 4.39, 12.96], [-2.23, 1.19, 13.05], [-4.46, 3.56, 14.21], [-1.22, 0.39, 14.43], [-3.24, 1.99, 14.43], [-1.01, 2.76, 15.84], [-3.45, 4.36, 15.84], [-2.23, 1.19, 16.06], [-4.46, 3.56, 17.22], [-1.04, 0.36, 17.31], [-3.42, 2.01, 17.31], [-3.42, 4.39, 18.59], [-1.04, 2.74, 18.59], [-4.46, 1.19, 18.68], [-2.23, 3.56, 19.84], [-3.45, 1.99, 20.06], [-1.01, 0.39, 20.06], [-3.24, 4.36, 21.47], [-1.22, 2.76, 21.47], [-4.46, 1.19, 21.69], [-2.23, 3.56, 22.85], [-3.27, 2.01, 22.94], [-1.19, 0.36, 22.94], [-1.19, 2.74, 24.25], [-3.27, 4.39, 24.24], [-2.23, 1.19, 24.29], [-4.46, 3.56, 25.45], [-1.23, 0.38, 25.71], [-3.23, 2.01, 25.7], [-0.94, 2.71, 27.15], [-3.51, 4.41, 27.12], [-2.23, 1.19, 27.33], [-4.49, 3.55, 28.4], [-1.21, 0.26, 28.64], [-3.24, 2.17, 28.61], [-7.74, 4.62, 7.26], [-5.64, 2.5, 7.26], [-8.92, 1.19, 7.62], [-6.69, 3.56, 8.44], [-7.96, 2.09, 8.8], [-5.43, 0.29, 8.8], [-7.69, 4.4, 10.18], [-5.7, 2.72, 10.18], [-0.0, 1.19, 10.48], [-6.69, 3.56, 11.55], [-7.74, 2.02, 11.68], [-5.65, 0.36, 11.69], [-5.66, 2.74, 12.96], [-7.73, 4.39, 12.96], [-6.69, 1.19, 13.05], [0.0, 3.56, 14.21], [-5.68, 0.39, 14.43], [-7.7, 1.99, 14.43], [-5.47, 2.76, 15.84], [-7.91, 4.36, 15.84], [-6.69, 1.19, 16.06], [0.0, 3.56, 17.22], [-5.5, 0.36, 17.31], [-7.89, 2.01, 17.31], [-7.89, 4.39, 18.59], [-5.5, 2.74, 18.59], [0.0, 1.19, 18.68], [-6.69, 3.56, 19.84], [-7.91, 1.99, 20.06], [-5.47, 0.39, 20.06], [-7.7, 4.36, 21.47], [-5.68, 2.76, 21.47], [0.0, 1.19, 21.69], [-6.69, 3.56, 22.85], [-7.73, 2.01, 22.94], [-5.66, 0.36, 22.94], [-5.66, 2.74, 24.24], [-7.73, 4.38, 24.25], [-6.7, 1.19, 24.29], [-0.0, 3.56, 25.47], [-5.7, 0.37, 25.7], [-7.7, 2.0, 25.7], [-5.44, 2.71, 27.11], [-7.96, 4.4, 27.15], [-6.68, 1.17, 27.32], [-8.92, 3.57, 28.46], [-5.63, 0.26, 28.6], [-7.72, 2.1, 28.66], [-6.21, 4.27, 40.74], [-3.97, 0.71, 40.74], [-6.21, 1.9, 40.74], [-3.97, 3.08, 40.74], [-4.72, 1.9, 38.72], [-6.95, 0.71, 38.72], [-4.72, 4.27, 38.72], [-6.95, 3.08, 38.72], [-7.69, 1.9, 36.69], [-5.46, 3.08, 36.69], [-7.69, 4.27, 36.69], [-5.46, 0.71, 36.69], [-6.21, 4.27, 34.67], [-3.97, 0.71, 34.67], [-6.21, 1.9, 34.67], [-3.97, 3.08, 34.67], [-4.72, 1.9, 32.64], [-6.95, 0.71, 32.64], [-4.72, 4.27, 32.64], [-6.95, 3.08, 32.64], [-7.69, 1.9, 30.61], [-5.46, 3.08, 30.61], [-3.23, 1.9, 30.61], [-5.46, 0.71, 30.61], [-1.74, 1.9, 40.74], [-8.44, 3.08, 40.74], [-1.74, 4.27, 40.74], [-8.44, 0.71, 40.74], [-0.26, 4.27, 38.72], [-2.49, 3.08, 38.72], [-0.26, 1.9, 38.72], [-2.49, 0.71, 38.72], [-3.23, 4.27, 36.69], [-1.0, 0.71, 36.69], [-3.23, 1.9, 36.69], [-1.0, 3.08, 36.69], [-1.74, 1.9, 34.67], [-8.44, 3.08, 34.67], [-1.74, 4.27, 34.67], [-8.44, 0.71, 34.67], [-0.26, 4.27, 32.64], [-2.49, 3.08, 32.64], [-0.26, 1.9, 32.64], [-2.49, 0.71, 32.64], [-3.23, 4.27, 30.61], [-1.0, 0.71, 30.61], [-7.69, 4.27, 30.61], [-1.0, 3.08, 30.61]], "relaxed_positions_A": [[-3.28, 4.62, 7.26], [-1.18, 2.5, 7.26], [-4.46, 1.19, 7.62], [-2.23, 3.56, 8.44], [-3.5, 2.09, 8.8], [-0.96, 0.29, 8.8], [-3.22, 4.4, 10.18], [-1.24, 2.72, 10.18], [-4.46, 1.19, 10.48], [-2.23, 3.56, 11.55], [-3.27, 2.02, 11.68], [-1.19, 0.36, 11.69], [-1.19, 2.74, 12.96], [-3.27, 4.39, 12.96], [-2.23, 1.19, 13.05], [-4.46, 3.56, 14.21], [-1.22, 0.39, 14.43], [-3.24, 1.99, 14.43], [-1.01, 2.76, 15.84], [-3.45, 4.36, 15.84], [-2.23, 1.19, 16.06], [-4.46, 3.56, 17.22], [-1.04, 0.36, 17.31], [-3.42, 2.01, 17.31], [-3.42, 4.39, 18.59], [-1.04, 2.74, 18.59], [-4.46, 1.19, 18.68], [-2.23, 3.56, 19.84], [-3.45, 1.99, 20.06], [-1.01, 0.39, 20.06], [-3.24, 4.36, 21.47], [-1.22, 2.76, 21.47], [-4.46, 1.19, 21.69], [-2.23, 3.56, 22.85], [-3.27, 2.01, 22.94], [-1.19, 0.36, 22.94], [-1.2, 2.74, 24.23], [-3.27, 4.39, 24.23], [-2.23, 1.19, 24.32], [-4.46, 3.56, 25.47], [-1.24, 0.38, 25.69], [-3.25, 2.0, 25.69], [-0.97, 2.73, 27.14], [-3.52, 4.4, 27.14], [-2.24, 1.2, 27.34], [-4.53, 3.53, 28.44], [-1.19, 0.26, 28.59], [-3.3, 2.15, 28.58], [-7.74, 4.62, 7.26], [-5.64, 2.5, 7.26], [-8.92, 1.19, 7.62], [-6.69, 3.56, 8.44], [-7.96, 2.09, 8.8], [-5.43, 0.29, 8.8], [-7.69, 4.4, 10.18], [-5.7, 2.72, 10.18], [-0.0, 1.19, 10.48], [-6.69, 3.56, 11.55], [-7.74, 2.02, 11.68], [-5.65, 0.36, 11.69], [-5.66, 2.74, 12.96], [-7.73, 4.39, 12.96], [-6.69, 1.19, 13.05], [0.0, 3.56, 14.21], [-5.68, 0.39, 14.43], [-7.7, 1.99, 14.43], [-5.47, 2.76, 15.84], [-7.91, 4.36, 15.84], [-6.69, 1.19, 16.06], [0.0, 3.56, 17.22], [-5.5, 0.36, 17.31], [-7.89, 2.01, 17.31], [-7.89, 4.39, 18.59], [-5.5, 2.74, 18.59], [0.0, 1.19, 18.68], [-6.69, 3.56, 19.84], [-7.91, 1.99, 20.06], [-5.47, 0.39, 20.06], [-7.7, 4.36, 21.47], [-5.68, 2.76, 21.47], [0.0, 1.19, 21.69], [-6.69, 3.56, 22.85], [-7.73, 2.01, 22.94], [-5.66, 0.36, 22.94], [-5.66, 2.74, 24.23], [-7.74, 4.38, 24.23], [-6.7, 1.19, 24.31], [-0.01, 3.56, 25.48], [-5.7, 0.38, 25.68], [-7.71, 2.0, 25.68], [-5.45, 2.72, 27.1], [-7.98, 4.4, 27.14], [-6.7, 1.17, 27.31], [-8.94, 3.57, 28.48], [-5.63, 0.26, 28.58], [-7.76, 2.14, 28.56], [-6.02, 4.26, 40.8], [-3.79, 0.69, 40.8], [-6.02, 1.88, 40.8], [-3.79, 3.07, 40.8], [-4.53, 1.88, 38.77], [-6.76, 0.69, 38.77], [-4.53, 4.26, 38.77], [-6.76, 3.07, 38.77], [-7.51, 1.88, 36.75], [-5.27, 3.07, 36.75], [-7.51, 4.26, 36.75], [-5.27, 0.69, 36.75], [-6.1, 4.26, 34.72], [-3.85, 0.7, 34.72], [-6.08, 1.88, 34.72], [-3.87, 3.07, 34.73], [-4.65, 1.86, 32.64], [-6.87, 0.72, 32.67], [-4.68, 4.26, 32.74], [-6.91, 3.07, 32.74], [-7.7, 1.9, 30.53], [-5.47, 3.05, 30.79], [-3.22, 1.89, 30.59], [-5.48, 0.63, 30.57], [-1.56, 1.88, 40.8], [-8.25, 3.07, 40.8], [-1.56, 4.26, 40.8], [-8.25, 0.69, 40.8], [-0.07, 4.26, 38.77], [-2.3, 3.07, 38.77], [-0.07, 1.88, 38.77], [-2.3, 0.69, 38.77], [-3.04, 4.26, 36.75], [-0.81, 0.69, 36.75], [-3.04, 1.88, 36.75], [-0.81, 3.07, 36.75], [-1.61, 1.88, 34.73], [-8.33, 3.06, 34.73], [-1.63, 4.26, 34.72], [-8.31, 0.69, 34.72], [-0.21, 4.26, 32.69], [-2.44, 3.05, 32.74], [-0.18, 1.86, 32.69], [-2.42, 0.71, 32.68], [-3.24, 4.25, 30.83], [-1.03, 0.68, 30.59], [-7.75, 4.25, 30.79], [-1.0, 3.05, 30.8]], "largest_force_eV_per_A": 0.047}, "run_times": ["structure search with the learned potential PET-MAD and D3 (144 atoms): 230 s on 16 vCPUs (Intel Xeon).", "r²SCAN+rVV10 potentials and edges of a bulk crystal in our DFT code (24 atoms): 7 s on 16 vCPUs (AMD EPYC).", "HSE06 band edges of a bulk crystal in our DFT code (24 atoms): 12 s on 60 vCPUs (AMD EPYC).", "r²SCAN+rVV10 relaxation of a slab in our DFT code, 3 runs (48 to 144 atoms): 43 to 2,843 s each on 16 vCPUs (AMD EPYC).", "r²SCAN+rVV10 single point of a slab in our DFT code (144 atoms): 514 s on 60 vCPUs (Intel Xeon).", "r²SCAN+rVV10 single point of a slab in our DFT code, 2 runs (48 to 96 atoms): 72 to 217 s each on 16 vCPUs (AMD EPYC, Intel Xeon)."]}